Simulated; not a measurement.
{"series": "Adsorption of the chlorosilanes on bare β-Si₃N₄(0001)", "what_changes": "the number of Cl", "about": "These values are gathered from the members' own records, and the series may have further members that aren't given here. A pair of members is compared in the methods that have both. The methods disagree on it if two put it in opposite orders, each by more than any stated margin, and it's otherwise too close to tell if one is within that margin. Signs are counted likewise. A percentage is null where the mean size is within the margin. Agreement between methods doesn't show that they're right.", "quantities": [{"quantity": "adsorption energy, in eV", "methods_and_checks": ["Plane-wave PAW DFT, with one adsorbate in a periodic slab's cell. A learned potential proposed the poses, r²SCAN+rVV10 relaxed the best, and the other functionals took its lowest structure, which they relaxed again on metals and left as it was elsewhere, so another form may be lower in them. Each value is for the lowest structure found in which the adsorbate stays whole, counted from the clean slab and the free adsorbate, and is negative for binding. A member that reacted in every start, or in effect in its lowest structure, is missing. Reactions weren't searched for and no barrier was calculated, so a member with no remark on a lower product may be only metastable too. Members can also differ in their cell, as each one's coverage shows, and unlike surfaces in their slab's thickness and in how fully they're ended."], "members": [{"member": "SiH4", "note": "0.7 per nm²; H bonded to the surface's Si at 1.64 Å; counted from a metastable form of the clean slab; the search also met a lower product of a reaction, at -3.94 eV in r²SCAN+rVV10; its class is unchecked against measurements", "r²SCAN+rVV10": -0.98, "rev-vdW-DF2": -0.9, "RPBE-D3": -0.84, "HSE06-D3": -1.09, "ωB97M-V": -0.97}, {"member": "SiH2Cl2", "note": "0.7 per nm²; Si bonded to the surface's N at 1.74 Å, with 1 Si–Cl bond much stretched; counted from a metastable form of the clean slab; the search also met a lower product of a reaction, at -4.00 eV in r²SCAN+rVV10; its class is unchecked against measurements; its own record has a doubt", "r²SCAN+rVV10": -3.48, "rev-vdW-DF2": -3.19, "RPBE-D3": -2.94, "HSE06-D3": -3.75, "ωB97M-V": -3.57}, {"member": "SiHCl3", "note": "0.7 per nm²; Si bonded to the surface's N at 1.70 Å; counted from a metastable form of the clean slab; the search also met a lower product of a reaction, at -3.94 eV in r²SCAN+rVV10; its class is unchecked against measurements", "r²SCAN+rVV10": -3.24, "rev-vdW-DF2": -2.92, "RPBE-D3": -2.63, "HSE06-D3": -3.58, "ωB97M-V": -3.29}, {"member": "SiCl4", "note": "0.7 per nm²; Si bonded to the surface's N at 1.72 Å; counted from a metastable form of the clean slab; the search also met a lower product of a reaction, at -3.32 eV in r²SCAN+rVV10; its class is unchecked against measurements", "r²SCAN+rVV10": -2.9, "rev-vdW-DF2": -2.62, "RPBE-D3": -2.29, "HSE06-D3": -3.26, "ωB97M-V": -2.96}], "agreement": {"margin": 0.05, "all methods": {"on_each_member's_sign": {"agree": 4, "disagree": 0}, "on_each_pair's_order": {"agree": 6, "disagree": 0}}, "rev-vdW-DF2 against r²SCAN+rVV10": {"on_each_member's_sign": {"agree": 4, "disagree": 0}, "on_each_pair's_order": {"agree": 6, "disagree": 0}, "mean_difference": 0.243, "mean_absolute_difference_as_percent_of_the_mean_size": 9.2, "mean_absolute_difference_in_changes_between_members_as_percent_of_their_mean_size": 9.3}, "RPBE-D3 against r²SCAN+rVV10": {"on_each_member's_sign": {"agree": 4, "disagree": 0}, "on_each_pair's_order": {"agree": 6, "disagree": 0}, "mean_difference": 0.475, "mean_absolute_difference_as_percent_of_the_mean_size": 17.9, "mean_absolute_difference_in_changes_between_members_as_percent_of_their_mean_size": 18.9}, "HSE06-D3 against r²SCAN+rVV10": {"on_each_member's_sign": {"agree": 4, "disagree": 0}, "on_each_pair's_order": {"agree": 6, "disagree": 0}, "mean_difference": -0.27, "mean_absolute_difference_as_percent_of_the_mean_size": 10.2, "mean_absolute_difference_in_changes_between_members_as_percent_of_their_mean_size": 10.5}, "ωB97M-V against r²SCAN+rVV10": {"on_each_member's_sign": {"agree": 4, "disagree": 0}, "on_each_pair's_order": {"agree": 6, "disagree": 0}, "mean_difference": -0.0475, "mean_absolute_difference_as_percent_of_the_mean_size": 2.0, "mean_absolute_difference_in_changes_between_members_as_percent_of_their_mean_size": 4.0}}}]}